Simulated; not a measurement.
{"series": "Wet etching by OH⁻, with 4 further water molecules: M(OH)₂ with two M′H₃ groups, one of which leaves", "what_changes": "the elements M and M′", "about": "These values are gathered from the members' own records, and the series may have further members that aren't given here. A pair of members is compared in the methods that have both. The methods disagree on it if two put it in opposite orders, each by more than any stated margin, and it's otherwise too close to tell if one is within that margin. Signs are counted likewise. A percentage is null where the mean size is within the margin. Agreement between methods doesn't show that they're right.", "quantities": [{"quantity": "the free-energy barrier at 25 °C, in kJ/mol, as the largest rise from the separate reactants, their complex or an intermediate", "methods_and_checks": ["Each cluster is a free molecule, whose name gives the bond that breaks after a dash, or as atoms 1 and 2 of its SMILES, and one step's rate isn't a film's etch rate. The functionals' values are def2-TZVPD single points by PySCF 2.15.1, in SMD water unless another continuum is named, on B3LYP-D4's structures, which a learned potential proposed, and with B3LYP-D4's vibrations. Any CCSD(T) is Psi4 1.11's DLPNO, with MP2's correction to the basis limit and ωB97M-V's solvation. The separate reactants are the cluster alone, and the etchant with its waters, each at 1 mol/L but for water, which is pure. Every method's barrier is along the path whose top is the lowest found by ωB97M-V, though it may start from a minimum beside that path, and every method's highest free energy is on that same path, which needn't be the lowest by the other methods. These calculations missed their check against measurements. ωB97M-V's barriers are 13 kJ/mol (17%) off on average for molecules in water, and order 49 of 53 clearly different pairs rightly, but its differences are about as far off as the measured ones are large. Against films' etch rates it's 27 kJ/mol (30%) off for Si, Ge and their compounds, and 44 (54%) too low for metals' oxides. It orders only 24 of 35 clear pairs of films rightly, and wrongly makes nitride faster than silica in dilute HF, and Ge slower than Si in H₂O₂.", "Water's own path also runs in such a bath, so a barrier above water's doesn't mean that this etchant slows the step."], "members": [{"member": "Si(SiH₃)(OH)₂–SiH₃", "note": "Associative.", "ωB97M-V": 53.0, "PBE0-D3(BJ)": 62.0, "r²SCAN-D4": 59.1, "LC-ωPBE-D3(BJ)": 58.1, "CCSD(T)": 60.7, "ωB97M-V in C-PCM": 50.1}, {"member": "Si(GeH₃)(OH)₂–GeH₃", "note": "Associative.", "ωB97M-V": 56.5, "PBE0-D3(BJ)": 62.1, "r²SCAN-D4": 57.3, "LC-ωPBE-D3(BJ)": 61.2, "ωB97M-V in C-PCM": 50.1}, {"member": "Ge(SiH₃)(OH)₂–SiH₃", "note": "Associative.", "ωB97M-V": 76.9, "PBE0-D3(BJ)": 76.9, "r²SCAN-D4": 78.8, "LC-ωPBE-D3(BJ)": 95.4, "ωB97M-V in C-PCM": 64.4}, {"member": "Ge(GeH₃)(OH)₂–GeH₃", "note": "Associative.", "ωB97M-V": 74.5, "PBE0-D3(BJ)": 70.5, "r²SCAN-D4": 59.2, "LC-ωPBE-D3(BJ)": 85.2, "ωB97M-V in C-PCM": 54.5}], "agreement": {"margin": 4.0, "all methods": {"on_each_member's_sign": {"agree": 4, "disagree": 0}, "on_each_pair's_order": {"agree": 2, "disagree": 0, "too_close_to_tell": 4}}, "PBE0-D3(BJ) against ωB97M-V": {"on_each_member's_sign": {"agree": 4, "disagree": 0}, "on_each_pair's_order": {"agree": 4, "disagree": 0, "too_close_to_tell": 2}, "mean_difference": 2.65, "mean_absolute_difference_as_percent_of_the_mean_size": 7.1, "mean_absolute_difference_in_changes_between_members_as_percent_of_their_mean_size": 49.7}, "r²SCAN-D4 against ωB97M-V": {"on_each_member's_sign": {"agree": 4, "disagree": 0}, "on_each_pair's_order": {"agree": 2, "disagree": 0, "too_close_to_tell": 4}, "mean_difference": -1.63, "mean_absolute_difference_as_percent_of_the_mean_size": 9.2, "mean_absolute_difference_in_changes_between_members_as_percent_of_their_mean_size": 72.8}, "LC-ωPBE-D3(BJ) against ωB97M-V": {"on_each_member's_sign": {"agree": 4, "disagree": 0}, "on_each_pair's_order": {"agree": 4, "disagree": 0, "too_close_to_tell": 2}, "mean_difference": 9.75, "mean_absolute_difference_as_percent_of_the_mean_size": 14.9, "mean_absolute_difference_in_changes_between_members_as_percent_of_their_mean_size": 52.4}, "ωB97M-V in C-PCM against ωB97M-V": {"on_each_member's_sign": {"agree": 4, "disagree": 0}, "on_each_pair's_order": {"agree": 4, "disagree": 0, "too_close_to_tell": 2}, "mean_difference": -10.4, "mean_absolute_difference_as_percent_of_the_mean_size": 16.0, "mean_absolute_difference_in_changes_between_members_as_percent_of_their_mean_size": 64.0}}}, {"quantity": "the path's highest free energy above the separate reactants at 25 °C, in kJ/mol", "methods_and_checks": ["Each cluster is a free molecule, whose name gives the bond that breaks after a dash, or as atoms 1 and 2 of its SMILES, and one step's rate isn't a film's etch rate. The functionals' values are def2-TZVPD single points by PySCF 2.15.1, in SMD water unless another continuum is named, on B3LYP-D4's structures, which a learned potential proposed, and with B3LYP-D4's vibrations. Any CCSD(T) is Psi4 1.11's DLPNO, with MP2's correction to the basis limit and ωB97M-V's solvation. The separate reactants are the cluster alone, and the etchant with its waters, each at 1 mol/L but for water, which is pure. Every method's barrier is along the path whose top is the lowest found by ωB97M-V, though it may start from a minimum beside that path, and every method's highest free energy is on that same path, which needn't be the lowest by the other methods. These calculations missed their check against measurements. ωB97M-V's barriers are 13 kJ/mol (17%) off on average for molecules in water, and order 49 of 53 clearly different pairs rightly, but its differences are about as far off as the measured ones are large. Against films' etch rates it's 27 kJ/mol (30%) off for Si, Ge and their compounds, and 44 (54%) too low for metals' oxides. It orders only 24 of 35 clear pairs of films rightly, and wrongly makes nitride faster than silica in dilute HF, and Ge slower than Si in H₂O₂.", "Water's own path also runs in such a bath, so a barrier above water's doesn't mean that this etchant slows the step."], "members": [{"member": "Si(SiH₃)(OH)₂–SiH₃", "ωB97M-V": 38.2, "PBE0-D3(BJ)": 41.3, "r²SCAN-D4": 36.8, "LC-ωPBE-D3(BJ)": 46.9, "CCSD(T)": 47.0, "ωB97M-V in C-PCM": 28.8}, {"member": "Si(GeH₃)(OH)₂–GeH₃", "ωB97M-V": 42.3, "PBE0-D3(BJ)": 41.9, "r²SCAN-D4": 35.5, "LC-ωPBE-D3(BJ)": 51.0, "ωB97M-V in C-PCM": 28.3}, {"member": "Ge(SiH₃)(OH)₂–SiH₃", "ωB97M-V": 76.9, "PBE0-D3(BJ)": 76.9, "r²SCAN-D4": 78.1, "LC-ωPBE-D3(BJ)": 95.4, "ωB97M-V in C-PCM": 64.4}, {"member": "Ge(GeH₃)(OH)₂–GeH₃", "ωB97M-V": 74.5, "PBE0-D3(BJ)": 70.5, "r²SCAN-D4": 59.2, "LC-ωPBE-D3(BJ)": 85.2, "ωB97M-V in C-PCM": 54.4}], "agreement": {"margin": 4.0, "all methods": {"on_each_member's_sign": {"agree": 4, "disagree": 0}, "on_each_pair's_order": {"agree": 4, "disagree": 0, "too_close_to_tell": 2}}, "PBE0-D3(BJ) against ωB97M-V": {"on_each_member's_sign": {"agree": 4, "disagree": 0}, "on_each_pair's_order": {"agree": 4, "disagree": 0, "too_close_to_tell": 2}, "mean_difference": -0.325, "mean_absolute_difference_as_percent_of_the_mean_size": 3.2, "mean_absolute_difference_in_changes_between_members_as_percent_of_their_mean_size": 14.6}, "r²SCAN-D4 against ωB97M-V": {"on_each_member's_sign": {"agree": 4, "disagree": 0}, "on_each_pair's_order": {"agree": 4, "disagree": 0, "too_close_to_tell": 2}, "mean_difference": -5.58, "mean_absolute_difference_as_percent_of_the_mean_size": 10.7, "mean_absolute_difference_in_changes_between_members_as_percent_of_their_mean_size": 37.0}, "LC-ωPBE-D3(BJ) against ωB97M-V": {"on_each_member's_sign": {"agree": 4, "disagree": 0}, "on_each_pair's_order": {"agree": 5, "disagree": 0, "too_close_to_tell": 1}, "mean_difference": 11.7, "mean_absolute_difference_as_percent_of_the_mean_size": 20.1, "mean_absolute_difference_in_changes_between_members_as_percent_of_their_mean_size": 21.2}, "ωB97M-V in C-PCM against ωB97M-V": {"on_each_member's_sign": {"agree": 4, "disagree": 0}, "on_each_pair's_order": {"agree": 4, "disagree": 0, "too_close_to_tell": 2}, "mean_difference": -14.0, "mean_absolute_difference_as_percent_of_the_mean_size": 24.1, "mean_absolute_difference_in_changes_between_members_as_percent_of_their_mean_size": 22.7}}}]}